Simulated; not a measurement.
{"material": "P4mm PbTiO₃(100) on Fm-3m SrF₂(110)", "family": "junctions of semiconductors and insulators", "design": {"substrate": "SrF2", "film": "PbTiO3", "fit": 1}, "method": "One abrupt interface between two stoichiometric slabs in vacuum, at 0 K, with the film strained to the substrate. Indices are on the axes of each space group's standard setting. Each crystal was relaxed beforehand in r²SCAN+rVV10 in VASP. The learned potential PET-MAD ranked its faces and endings, and with D3 chose the arrangement, and but for magnetic metals and some other magnets set the film's thinning and inner displacements and each slab's far face, which DFT holds as they are. r²SCAN+rVV10 in our DFT code (PAW, 480 eV, dipole correction) relaxed up to 6 Å on each side of the interface, and the same atoms of each slab alone, for up to three pairs of endings. The values are those of the pair with the highest work of separation less the cost of its two cuts, which is the potential's less what the bare slabs gain in DFT. Band edges are those of the unstrained bulk crystals in HSE06, plus any spin–orbit shift from r²SCAN in VASP, lined up by the atoms' potentials in each slab's middle, and followed to the interface along any field there.", "check_against_measurements": {"summary": "The valence offsets were compared with published measurements on 103 pairs, whatever face was measured, and the conduction offsets on 40, many of them derived from measured gaps. They were 0.91 and 0.93 eV off (root mean square). Half of the valence offsets were within 0.38 eV, but 19 missed by over 1 eV, and the worst by 3.9 eV. Sorted afterwards, those with a face that is said to be made neutral by a partly filled plane, or with a warning of a field, did no better than predicting no change, and those with a gap of over 6 eV were about 1.2 eV off. The work and the dipole are unchecked. About a fifth of the library was added after this comparison: most of its magnets, ordered alloys and semimetals, every crystal of over 24 atoms, and those with Pr, Nd or a noble gas.", "properties": {"valence offset": {"bar": "missed, with a mean error in a change of 0.92 eV, against a bar of 0.35 and 1.76 for predicting no change", "least_change_taken_as_resolved": "0.95 eV"}, "conduction offset": {"bar": "missed, with a mean error in a change of 0.70 eV, against a bar of 0.35 and 1.42 for predicting no change", "least_change_taken_as_resolved": "0.95 eV"}}}, "known_limit": "Our DFT code often warns that a k-mesh, which is shifted off Γ, lacks the crystal's symmetry. For 107 bulk crystals with that warning, the HSE06 gaps were within 0.1 eV of VASP's. Its effect on the slabs is untested.", "warnings": ["Nothing tests how far the two crystals would react in time, or whether this interface could be grown. Other faces, endings or oxygen contents can give very different values."], "substrate": {"formula": "SrF2", "space_group": "Fm-3m", "lattice_lengths_A": [5.774, 5.774, 5.774], "face": "(110)", "cells_in_the_ending": 1, "outer_planes_before_relaxing": "SrF₂, SrF₂ at 2.0 Å", "on_the_relaxed_bare_face": "each element's outermost atom lies at a depth of 0.0 Å for F and 0.1 Å for Sr", "hse06_gap_eV": 9.07, "r2scan_rvv10_gap_without_spin_orbit_coupling_eV": 7.5, "spin_orbit_coupling_included": true, "bare_ionisation_energy_eV": 8.58, "bare_electron_affinity_eV": -0.49}, "film": {"formula": "PbTiO3", "space_group": "P4mm", "lattice_lengths_A": [3.895, 3.895, 4.133], "face": "(100)", "cells_in_the_ending": 1, "outer_planes_before_relaxing": "TiO₂, PbO at 1.9 Å", "on_the_relaxed_bare_face": "each element's outermost atom lies at a depth of 0.0 Å for O, 0.2 Å for Ti and 1.9 Å for Pb", "note": "The lattice lengths are the unstrained crystal's, and the bare levels the strained film's.", "hse06_gap_eV": 2.86, "r2scan_rvv10_gap_without_spin_orbit_coupling_eV": 2.0, "spin_orbit_coupling_included": true, "bare_ionisation_energy_eV": 6.19, "bare_electron_affinity_eV": 3.33}, "fit": "3 cells of PbTiO₃(100) on 2 of SrF₂(110), with [001] along [1-10], in 47.1 Å² and 129 atoms; the film is strained by −1.2% and −1.2% in the plane and +1.2% along its normal", "values": {"valence_offset_eV": 3.26, "conduction_offset_eV": -2.95, "work_of_separation_J_per_m2": 1.35, "shortest_distance_across_A": 2.0, "interface_dipole_eV": 0.86, "alignment": "straddling (type I), with the lower conduction edge in PbTiO₃ and the higher valence edge in PbTiO₃"}, "standard_errors": {}, "definitions": {"valence_offset_eV": "The film's valence edge less the substrate's.", "conduction_offset_eV": "The film's conduction edge less the substrate's.", "work_of_separation_J_per_m2": "The energy to part the interface into two relaxed slabs, with the film still strained.", "shortest_distance_across_A": "The shortest distance between an atom of the substrate and one of the film.", "interface_dipole_eV": "How far joining raises the film's levels against the substrate's, from where a common vacuum level puts them."}, "search": ["the learned potential PET-MAD, with D3's dispersion, relaxed 32 placings of 2 pairs of endings, and has a work of separation of 1.39 J/m² for this one", "SrF₂ ends, before relaxing and in one cell of its face, in SrF₂, SrF₂ at 2.0 Å", "PbTiO₃ ends, before relaxing and in one cell of its face, in TiO₂, PbO at 1.9 Å"], "other_endings": ["in the same DFT with PbTiO₃ ending in PbO, TiO₂ at 1.9 Å, which ranks 0.65 J/m² behind: valence offset +3.98 eV, conduction offset −2.24 eV, dipole +0.49 eV and work of separation 0.70 J/m², with a bare ionisation energy of 5.09 eV for PbTiO₃ and O–Sr nearest across (its joined cell's furthest atom, of Pb, moved 0.28 Å)"], "bonding": "shortest distance across 2.00 Å (Ti–F, the film's atom first); contacts within 1.17 times their covalent radii and 0.7 Å of both atoms' shortest: Ti–F 6.4 per nm² at 2.00–2.11 Å, O–Sr 12.7 per nm² at 2.57–3.00 Å", "structure": {"cell_A": [[4.083, 0.0, 0.0], [0.0, 11.548, 0.0], [0.0, 0.0, 50.4]], "symbols": "Sr F F Sr F F Sr F F Sr F F Sr F F Sr F F Sr F F Sr F F Sr F F Sr F F Sr F F Sr F F Sr F F Sr F F Sr F F Sr F F Sr F F Sr F F Pb O Ti O O Pb O Ti O O Pb O Ti O O Pb O Ti O O Pb O Ti O O Pb O Ti O O Pb O Ti O O Pb O Ti O O Pb O Ti O O Pb O Ti O O Pb O Ti O O Pb O Ti O O Pb O Ti O O Pb O Ti O O Pb O Ti O O", "substrate_atoms": 54, "positions_from_the_learned_potential_A": [[4.08, 11.55, 7.28], [2.04, 1.35, 7.16], [2.04, 4.42, 7.15], [2.04, 2.89, 9.11], [0.0, 4.33, 9.19], [0.0, 1.45, 9.2], [4.08, 0.0, 11.23], [2.04, 1.45, 11.2], [2.04, 4.33, 11.2], [2.04, 2.89, 13.25], [0.0, 4.33, 13.25], [0.0, 1.44, 13.25], [0.0, 0.0, 15.29], [2.04, 1.44, 15.29], [2.04, 4.33, 15.29], [2.04, 2.89, 17.34], [0.0, 4.33, 17.34], [0.0, 1.44, 17.34], [0.0, 0.08, 19.41], [2.05, 1.49, 19.51], [2.04, 4.24, 19.49], [2.05, 2.85, 21.63], [0.0, 4.31, 21.59], [0.01, 1.38, 21.67], [4.08, 11.05, 23.64], [2.08, 1.05, 23.71], [2.07, 4.54, 23.74], [4.08, 5.77, 7.28], [2.04, 7.13, 7.16], [2.04, 10.19, 7.15], [2.04, 8.66, 9.11], [0.0, 10.1, 9.19], [0.0, 7.22, 9.2], [4.08, 5.77, 11.23], [2.04, 7.22, 11.2], [2.04, 10.1, 11.2], [2.04, 8.66, 13.25], [0.0, 10.1, 13.25], [0.0, 7.22, 13.25], [0.0, 5.77, 15.29], [2.04, 7.22, 15.29], [2.04, 10.1, 15.29], [2.04, 8.66, 17.34], [0.0, 10.1, 17.34], [0.0, 7.22, 17.34], [4.08, 5.71, 19.37], [2.04, 7.13, 19.24], [2.04, 10.21, 19.3], [2.03, 8.65, 21.15], [4.08, 10.12, 21.42], [4.06, 7.35, 21.13], [4.03, 6.08, 23.34], [1.99, 6.92, 22.69], [2.1, 9.43, 23.54], [3.66, 10.72, 43.25], [2.25, 1.09, 43.25], [1.92, 1.09, 41.39], [0.14, 1.08, 41.38], [2.27, 10.71, 41.36], [3.81, 10.75, 39.34], [2.23, 1.08, 39.37], [1.93, 1.13, 37.41], [0.15, 1.04, 37.42], [2.24, 10.7, 37.41], [3.83, 10.79, 35.44], [2.22, 1.07, 35.44], [1.93, 1.13, 33.47], [0.15, 1.04, 33.48], [2.24, 10.7, 33.47], [3.83, 10.79, 31.5], [2.22, 1.07, 31.5], [1.93, 1.1, 29.56], [0.15, 1.08, 29.57], [2.24, 10.69, 29.55], [3.82, 10.7, 27.51], [2.23, 1.05, 27.64], [1.93, 1.14, 25.75], [0.15, 1.08, 25.67], [2.24, 10.76, 25.67], [3.66, 3.02, 43.25], [2.25, 4.94, 43.25], [1.92, 4.94, 41.39], [0.14, 4.93, 41.38], [2.27, 3.01, 41.36], [3.81, 3.05, 39.34], [2.23, 4.93, 39.37], [1.93, 4.98, 37.41], [0.15, 4.89, 37.42], [2.24, 3.01, 37.41], [3.83, 3.09, 35.44], [2.22, 4.92, 35.44], [1.93, 4.98, 33.47], [0.15, 4.89, 33.48], [2.24, 3.01, 33.47], [3.83, 3.09, 31.5], [2.22, 4.92, 31.5], [1.93, 4.97, 29.56], [0.15, 4.96, 29.55], [2.23, 3.03, 29.54], [3.87, 3.03, 27.57], [2.21, 5.03, 27.59], [1.92, 4.89, 25.71], [0.15, 4.95, 25.67], [2.19, 3.0, 25.85], [3.66, 6.87, 43.25], [2.25, 8.79, 43.25], [1.92, 8.79, 41.39], [0.14, 8.78, 41.38], [2.27, 6.86, 41.36], [3.81, 6.9, 39.34], [2.23, 8.78, 39.37], [1.93, 8.83, 37.41], [0.15, 8.74, 37.42], [2.24, 6.86, 37.41], [3.83, 6.94, 35.44], [2.22, 8.77, 35.44], [1.93, 8.83, 33.47], [0.15, 8.74, 33.48], [2.24, 6.86, 33.47], [3.83, 6.94, 31.5], [2.22, 8.77, 31.5], [1.92, 8.8, 29.53], [0.15, 8.77, 29.52], [2.25, 6.88, 29.56], [3.82, 6.89, 27.48], [2.19, 8.75, 27.48], [1.93, 8.78, 25.54], [0.18, 8.83, 25.39], [2.23, 6.86, 25.45]], "relaxed_positions_A": [[4.08, 11.55, 7.28], [2.04, 1.35, 7.16], [2.04, 4.42, 7.15], [2.04, 2.89, 9.11], [0.0, 4.33, 9.19], [0.0, 1.45, 9.2], [4.08, 0.0, 11.23], [2.04, 1.45, 11.2], [2.04, 4.33, 11.2], [2.04, 2.89, 13.25], [0.0, 4.33, 13.25], [0.0, 1.44, 13.25], [0.0, 0.0, 15.29], [2.04, 1.44, 15.29], [2.04, 4.33, 15.29], [2.04, 2.89, 17.34], [0.0, 4.33, 17.34], [0.0, 1.44, 17.34], [0.0, 0.09, 19.42], [2.05, 1.5, 19.5], [2.04, 4.25, 19.48], [2.05, 2.86, 21.65], [0.01, 4.33, 21.58], [0.02, 1.39, 21.65], [4.08, 11.02, 23.65], [2.09, 1.04, 23.68], [2.08, 4.53, 23.73], [4.08, 5.77, 7.28], [2.04, 7.13, 7.16], [2.04, 10.19, 7.15], [2.04, 8.66, 9.11], [0.0, 10.1, 9.19], [0.0, 7.22, 9.2], [4.08, 5.77, 11.23], [2.04, 7.22, 11.2], [2.04, 10.1, 11.2], [2.04, 8.66, 13.25], [0.0, 10.1, 13.25], [0.0, 7.22, 13.25], [0.0, 5.77, 15.29], [2.04, 7.22, 15.29], [2.04, 10.1, 15.29], [2.04, 8.66, 17.34], [0.0, 10.1, 17.34], [0.0, 7.22, 17.34], [4.08, 5.71, 19.39], [2.04, 7.13, 19.23], [2.04, 10.21, 19.29], [2.03, 8.66, 21.14], [4.08, 10.13, 21.41], [4.06, 7.39, 21.1], [4.04, 6.11, 23.34], [2.0, 6.84, 22.58], [2.11, 9.38, 23.52], [3.65, 10.71, 43.23], [2.25, 1.09, 43.24], [1.91, 1.09, 41.37], [0.13, 1.07, 41.36], [2.27, 10.7, 41.34], [3.81, 10.75, 39.33], [2.22, 1.07, 39.35], [1.92, 1.13, 37.4], [0.15, 1.03, 37.4], [2.23, 10.7, 37.4], [3.83, 10.78, 35.43], [2.22, 1.06, 35.43], [1.92, 1.13, 33.46], [0.15, 1.03, 33.46], [2.23, 10.7, 33.46], [3.83, 10.78, 31.49], [2.22, 1.06, 31.49], [1.92, 1.1, 29.55], [0.14, 1.08, 29.55], [2.23, 10.69, 29.53], [3.82, 10.69, 27.51], [2.22, 1.04, 27.62], [1.93, 1.13, 25.72], [0.15, 1.07, 25.66], [2.23, 10.75, 25.63], [3.65, 3.02, 43.23], [2.25, 4.93, 43.24], [1.91, 4.94, 41.37], [0.13, 4.92, 41.36], [2.27, 3.01, 41.34], [3.81, 3.05, 39.33], [2.22, 4.92, 39.35], [1.92, 4.98, 37.4], [0.15, 4.88, 37.4], [2.23, 3.0, 37.4], [3.83, 3.08, 35.43], [2.22, 4.91, 35.43], [1.92, 4.98, 33.46], [0.15, 4.88, 33.46], [2.23, 3.0, 33.46], [3.83, 3.08, 31.49], [2.22, 4.91, 31.49], [1.92, 4.96, 29.54], [0.14, 4.95, 29.53], [2.22, 3.02, 29.51], [3.88, 3.01, 27.55], [2.2, 5.03, 27.57], [1.92, 4.88, 25.69], [0.14, 4.95, 25.65], [2.18, 3.0, 25.84], [3.65, 6.87, 43.23], [2.25, 8.78, 43.24], [1.91, 8.78, 41.37], [0.13, 8.77, 41.36], [2.27, 6.86, 41.34], [3.81, 6.9, 39.33], [2.22, 8.77, 39.35], [1.92, 8.83, 37.4], [0.15, 8.73, 37.4], [2.23, 6.85, 37.4], [3.83, 6.93, 35.43], [2.22, 8.76, 35.43], [1.92, 8.83, 33.46], [0.15, 8.73, 33.46], [2.23, 6.85, 33.46], [3.83, 6.93, 31.49], [2.22, 8.76, 31.49], [1.92, 8.79, 29.52], [0.15, 8.77, 29.5], [2.24, 6.87, 29.54], [3.83, 6.87, 27.48], [2.18, 8.74, 27.46], [1.94, 8.76, 25.53], [0.17, 8.83, 25.38], [2.22, 6.85, 25.41]], "largest_force_eV_per_A": 0.053}, "run_times": ["structure search with the learned potential PET-MAD and D3 (129 atoms): 241 s on 16 vCPUs (Intel Xeon).", "r²SCAN+rVV10 potentials and edges of a bulk crystal in our DFT code, 2 runs (3 to 5 atoms): 4 to 8 s each on 16 vCPUs (AMD EPYC, Intel Xeon).", "HSE06 band edges of a bulk crystal in our DFT code, 2 runs (3 to 5 atoms): 9 to 10 s each on 16 vCPUs (AMD EPYC, Intel Xeon).", "r²SCAN+rVV10 relaxation of a slab in our DFT code, 5 runs (54 to 129 atoms): 36 to 491 s each on 16 vCPUs (AMD EPYC, Intel Xeon).", "r²SCAN+rVV10 single point of a slab in our DFT code, 5 runs (54 to 129 atoms): 30 to 202 s each on 16 vCPUs (AMD EPYC, Intel Xeon)."]}